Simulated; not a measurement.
{"series": "Wet etching of Si(SiH₃)₃–Cl by OH⁻", "what_changes": "the number of explicit waters", "about": "These values are gathered from the members' own records, and the series may have further members that aren't given here. A pair of members is compared in the methods that have both. The methods disagree on it if two put it in opposite orders, each by more than any stated margin, and it's otherwise too close to tell if one is within that margin. Signs are counted likewise. A percentage is null where the mean size is within the margin. Agreement between methods doesn't show that they're right.", "quantities": [{"quantity": "the free-energy barrier at 25 °C, in kJ/mol, as the largest rise from the separate reactants, their complex or an intermediate", "methods_and_checks": ["Each cluster is a free molecule, whose name gives the bond that breaks after a dash, or as atoms 1 and 2 of its SMILES, and one step's rate isn't a film's etch rate. The functionals' values are def2-TZVPD single points by PySCF 2.15.1, in SMD water unless another continuum is named, on B3LYP-D4's structures, which a learned potential proposed, and with B3LYP-D4's vibrations. Any CCSD(T) is Psi4 1.11's DLPNO, with MP2's correction to the basis limit and ωB97M-V's solvation. The separate reactants are the cluster alone, and the etchant with its waters, each at 1 mol/L but for water, which is pure. Every method's barrier is along the path whose top is the lowest found by ωB97M-V, though it may start from a minimum beside that path, and every method's highest free energy is on that same path, which needn't be the lowest by the other methods. These calculations missed their check against measurements. ωB97M-V's barriers are 13 kJ/mol (17%) off on average for molecules in water, and order 49 of 53 clearly different pairs rightly, but its differences are about as far off as the measured ones are large. Against films' etch rates it's 27 kJ/mol (30%) off for Si, Ge and their compounds, and 44 (54%) too low for metals' oxides. It orders only 24 of 35 clear pairs of films rightly, and wrongly makes nitride faster than silica in dilute HF, and Ge slower than Si in H₂O₂.", {"for": ["no further water molecules", "1 further water molecule"], "about": "The continuum alone hydrates a small ion too weakly, so with few waters the separate reactants lie too high, by tens of kJ/mol where there are none, and the levels above them are too low. The barrier can still be much higher, with so little water to carry a proton or hydrate the group that leaves."}, "Water's own path also runs in such a bath, so a barrier above water's doesn't mean that this etchant slows the step."], "members": [{"member": "no further water molecules", "note": "Direct. Its record lists a doubt.", "ωB97M-V": 20.2, "PBE0-D3(BJ)": 24.6, "r²SCAN-D4": 17.6, "LC-ωPBE-D3(BJ)": 26.1, "CCSD(T)": 23.3, "ωB97M-V in C-PCM": 21.5}, {"member": "1 further water molecule", "note": "Direct. Its record lists a doubt.", "ωB97M-V": 28.5, "PBE0-D3(BJ)": 33.4, "r²SCAN-D4": 28.7, "LC-ωPBE-D3(BJ)": 32.1, "CCSD(T)": 32.9, "ωB97M-V in C-PCM": 30.1}, {"member": "2 further water molecules", "note": "Direct. Its record lists a doubt.", "ωB97M-V": 32.7, "PBE0-D3(BJ)": 38.0, "r²SCAN-D4": 33.7, "LC-ωPBE-D3(BJ)": 36.9, "CCSD(T)": 37.3, "ωB97M-V in C-PCM": 33.9}, {"member": "3 further water molecules", "note": "Direct.", "ωB97M-V": 34.1, "PBE0-D3(BJ)": 38.6, "r²SCAN-D4": 31.8, "LC-ωPBE-D3(BJ)": 39.1, "CCSD(T)": 44.1, "ωB97M-V in C-PCM": 34.3}, {"member": "4 further water molecules", "note": "Associative. Its record lists a doubt.", "ωB97M-V": 36.2, "PBE0-D3(BJ)": 38.2, "r²SCAN-D4": 36.1, "LC-ωPBE-D3(BJ)": 40.0, "ωB97M-V in C-PCM": 32.2}, {"member": "6 further water molecules", "note": "Direct. Its record lists a doubt.", "ωB97M-V": 35.5, "PBE0-D3(BJ)": 35.7, "r²SCAN-D4": 34.4, "LC-ωPBE-D3(BJ)": 37.8, "ωB97M-V in C-PCM": 32.9}], "agreement": {"margin": 4.0, "all methods": {"on_each_member's_sign": {"agree": 6, "disagree": 0}, "on_each_pair's_order": {"agree": 5, "disagree": 0, "too_close_to_tell": 10}}, "PBE0-D3(BJ) against ωB97M-V": {"on_each_member's_sign": {"agree": 6, "disagree": 0}, "on_each_pair's_order": {"agree": 8, "disagree": 0, "too_close_to_tell": 7}, "mean_difference": 3.55, "mean_absolute_difference_as_percent_of_the_mean_size": 11.4, "mean_absolute_difference_in_changes_between_members_as_percent_of_their_mean_size": 33.5}, "r²SCAN-D4 against ωB97M-V": {"on_each_member's_sign": {"agree": 6, "disagree": 0}, "on_each_pair's_order": {"agree": 8, "disagree": 0, "too_close_to_tell": 7}, "mean_difference": -0.817, "mean_absolute_difference_as_percent_of_the_mean_size": 3.9, "mean_absolute_difference_in_changes_between_members_as_percent_of_their_mean_size": 25.9}, "LC-ωPBE-D3(BJ) against ωB97M-V": {"on_each_member's_sign": {"agree": 6, "disagree": 0}, "on_each_pair's_order": {"agree": 9, "disagree": 0, "too_close_to_tell": 6}, "mean_difference": 4.13, "mean_absolute_difference_as_percent_of_the_mean_size": 13.2, "mean_absolute_difference_in_changes_between_members_as_percent_of_their_mean_size": 22.1}, "ωB97M-V in C-PCM against ωB97M-V": {"on_each_member's_sign": {"agree": 6, "disagree": 0}, "on_each_pair's_order": {"agree": 6, "disagree": 0, "too_close_to_tell": 9}, "mean_difference": -0.383, "mean_absolute_difference_as_percent_of_the_mean_size": 5.8, "mean_absolute_difference_in_changes_between_members_as_percent_of_their_mean_size": 39.7}, "CCSD(T) against ωB97M-V": {"on_each_member's_sign": {"agree": 4, "disagree": 0}, "on_each_pair's_order": {"agree": 5, "disagree": 0, "too_close_to_tell": 1}, "mean_difference": 5.52, "mean_absolute_difference_as_percent_of_the_mean_size": 19.1, "mean_absolute_difference_in_changes_between_members_as_percent_of_their_mean_size": 45.5}}}, {"quantity": "the path's highest free energy above the separate reactants at 25 °C, in kJ/mol", "methods_and_checks": ["Each cluster is a free molecule, whose name gives the bond that breaks after a dash, or as atoms 1 and 2 of its SMILES, and one step's rate isn't a film's etch rate. The functionals' values are def2-TZVPD single points by PySCF 2.15.1, in SMD water unless another continuum is named, on B3LYP-D4's structures, which a learned potential proposed, and with B3LYP-D4's vibrations. Any CCSD(T) is Psi4 1.11's DLPNO, with MP2's correction to the basis limit and ωB97M-V's solvation. The separate reactants are the cluster alone, and the etchant with its waters, each at 1 mol/L but for water, which is pure. Every method's barrier is along the path whose top is the lowest found by ωB97M-V, though it may start from a minimum beside that path, and every method's highest free energy is on that same path, which needn't be the lowest by the other methods. These calculations missed their check against measurements. ωB97M-V's barriers are 13 kJ/mol (17%) off on average for molecules in water, and order 49 of 53 clearly different pairs rightly, but its differences are about as far off as the measured ones are large. Against films' etch rates it's 27 kJ/mol (30%) off for Si, Ge and their compounds, and 44 (54%) too low for metals' oxides. It orders only 24 of 35 clear pairs of films rightly, and wrongly makes nitride faster than silica in dilute HF, and Ge slower than Si in H₂O₂.", {"for": ["no further water molecules", "1 further water molecule"], "about": "The continuum alone hydrates a small ion too weakly, so with few waters the separate reactants lie too high, by tens of kJ/mol where there are none, and the levels above them are too low. The barrier can still be much higher, with so little water to carry a proton or hydrate the group that leaves."}, "Water's own path also runs in such a bath, so a barrier above water's doesn't mean that this etchant slows the step."], "members": [{"member": "no further water molecules", "ωB97M-V": 20.2, "PBE0-D3(BJ)": 24.6, "r²SCAN-D4": 17.6, "LC-ωPBE-D3(BJ)": 26.1, "CCSD(T)": 23.3, "ωB97M-V in C-PCM": 21.5}, {"member": "1 further water molecule", "ωB97M-V": 28.5, "PBE0-D3(BJ)": 33.4, "r²SCAN-D4": 28.7, "LC-ωPBE-D3(BJ)": 32.1, "CCSD(T)": 32.9, "ωB97M-V in C-PCM": 30.1}, {"member": "2 further water molecules", "ωB97M-V": 32.7, "PBE0-D3(BJ)": 38.0, "r²SCAN-D4": 33.7, "LC-ωPBE-D3(BJ)": 36.9, "CCSD(T)": 37.3, "ωB97M-V in C-PCM": 33.9}, {"member": "3 further water molecules", "ωB97M-V": 34.1, "PBE0-D3(BJ)": 38.6, "r²SCAN-D4": 31.8, "LC-ωPBE-D3(BJ)": 39.1, "CCSD(T)": 44.1, "ωB97M-V in C-PCM": 34.3}, {"member": "4 further water molecules", "ωB97M-V": 36.2, "PBE0-D3(BJ)": 38.2, "r²SCAN-D4": 36.1, "LC-ωPBE-D3(BJ)": 40.0, "ωB97M-V in C-PCM": 32.2}, {"member": "6 further water molecules", "ωB97M-V": 35.5, "PBE0-D3(BJ)": 35.7, "r²SCAN-D4": 34.4, "LC-ωPBE-D3(BJ)": 37.8, "ωB97M-V in C-PCM": 32.9}], "agreement": {"margin": 4.0, "all methods": {"on_each_member's_sign": {"agree": 6, "disagree": 0}, "on_each_pair's_order": {"agree": 5, "disagree": 0, "too_close_to_tell": 10}}, "PBE0-D3(BJ) against ωB97M-V": {"on_each_member's_sign": {"agree": 6, "disagree": 0}, "on_each_pair's_order": {"agree": 8, "disagree": 0, "too_close_to_tell": 7}, "mean_difference": 3.55, "mean_absolute_difference_as_percent_of_the_mean_size": 11.4, "mean_absolute_difference_in_changes_between_members_as_percent_of_their_mean_size": 33.5}, "r²SCAN-D4 against ωB97M-V": {"on_each_member's_sign": {"agree": 6, "disagree": 0}, "on_each_pair's_order": {"agree": 8, "disagree": 0, "too_close_to_tell": 7}, "mean_difference": -0.817, "mean_absolute_difference_as_percent_of_the_mean_size": 3.9, "mean_absolute_difference_in_changes_between_members_as_percent_of_their_mean_size": 25.9}, "LC-ωPBE-D3(BJ) against ωB97M-V": {"on_each_member's_sign": {"agree": 6, "disagree": 0}, "on_each_pair's_order": {"agree": 9, "disagree": 0, "too_close_to_tell": 6}, "mean_difference": 4.13, "mean_absolute_difference_as_percent_of_the_mean_size": 13.2, "mean_absolute_difference_in_changes_between_members_as_percent_of_their_mean_size": 22.1}, "ωB97M-V in C-PCM against ωB97M-V": {"on_each_member's_sign": {"agree": 6, "disagree": 0}, "on_each_pair's_order": {"agree": 6, "disagree": 0, "too_close_to_tell": 9}, "mean_difference": -0.383, "mean_absolute_difference_as_percent_of_the_mean_size": 5.8, "mean_absolute_difference_in_changes_between_members_as_percent_of_their_mean_size": 39.7}, "CCSD(T) against ωB97M-V": {"on_each_member's_sign": {"agree": 4, "disagree": 0}, "on_each_pair's_order": {"agree": 5, "disagree": 0, "too_close_to_tell": 1}, "mean_difference": 5.52, "mean_absolute_difference_as_percent_of_the_mean_size": 19.1, "mean_absolute_difference_in_changes_between_members_as_percent_of_their_mean_size": 45.5}}}]}